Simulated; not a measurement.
{"subject": "Diffusion of P along the coincidence interface of Rh(111) with N-terminated WC-type TaN(0001)", "series": ["Solutes and the host's own atoms diffusing along the coincidence interface of Rh(111) with N-terminated WC-type TaN(0001), in which the moving element changes", "Diffusion of P along interfaces of Rh (fcc), in which the liner or cap changes"], "method": "Plane-wave PAW r²SCAN, at a cutoff of 510 eV, with no spin–orbit coupling, zero-point energy, tunnelling or entropy. The periodic cell has 187 sites and one defect, 10.7 Å from its images. Its size is fixed, as are the atoms at its second interface, 12.8 Å away through the Rh and 9.9 Å on the other side. The perfect crystal's cell has 108 sites, and meshes that are about as dense. A learned potential proposed the defect's forms and the hops between them, some of several atoms at once, from 4.5 Å into the Rh, where heights are negative, to 1.0 Å beyond the interface. The guest wasn't tried on the sites of the TaN or inside that, where it may lie lower. An optimiser of ours then relaxed on r²SCAN's forces the forms that might be lowest, and the forms and saddles of the lowest routes, aiming at 0.03 eV/Å, on 4 k-points and with a Gaussian smearing of 0.25 eV. Those runs had no spin. It passed by those of the host's hops that the potential, corrected by the case's DFT results, put about 0.3 eV or more under their route's top. Hops in which atoms pass from site to site in a ring round the cell were left out. Each relaxed hop was traced from end to end, in steps that move no atom by more than about 1 Å, so a short one may have no points but its ends and its top. No frequencies were calculated. Each energy is a single point on 25 k-points, with a search for lower electronic states, extrapolated from a smearing of 0.15 eV. There the program solves a few k-points and interpolates to the rest, and the search's trials take a coarser mesh. The other methods are such single points on r²SCAN's deciding structures, on 25 k-points, scaled to their own volume of Rh: PBEsol (480 eV, lengths × 0.9943) and RPBE (480 eV, lengths × 1.0142). Lengths, charges and moments are r²SCAN's. A route is a chain of hops that carries P on without end, at least partly along the named direction, and its migration barrier is its highest point over that defect's lowest form. A guest and its vacancy or extra atom travel together, within about half the cell's width, so routes on which they part are left out. Each activation energy counts from the lowest state in its own cell, so where the interface binds the mover it can have a higher one than the crystal and still carry more. An activation energy adds the cost of forming that defect from the lowest state of P in the same cell, with the host's atoms taken from or given to the perfect crystal.", "known_errors": "In random cases without a gap, a second search, twice as hard and on another potential, changed the easiest direction's value by 0.03 eV on average (2% of the mean value), and by over 0.1 eV in 4 of 32, and the other direction's by 0.02 eV on average (1% of the mean value), and by over 0.1 eV in 3 of 32. In tests, mostly of metals' grain boundaries, a new search in a cell of about twice the area changed the easiest direction's value by 0.15 eV on average (8% of the mean value), and by over 0.1 eV in 7 of 12, and the other direction's by 0.13 eV on average (6% of the mean value), and by over 0.1 eV in 3 of 11. One ordered boundary or interface at 0 K isn't a real one, which is more disordered and has many routes.", "lab_check": "This sort missed its lab check, of activation energies along wires' interfaces. Differences between liners or caps were off by 0.39 eV, or 128% of their measured size. Real liners and caps are often amorphous, and ours are crystals.", "clean_interface": {"method": "r²SCAN", "surface_cells_of_wire_and_partner": [16, 13], "angle_between_their_shortest_lattice_vectors_deg": 13.9, "wire_strain_percent": 0, "partner_principal_strains_percent": [1.5, 1.5], "wire_thickness_A": 12.8, "partner_thickness_A": 10.0, "wire_atoms_in_a_full_layer": 16, "wire_atoms_added_at_the_interface": 0, "wires_outer_layers": [{"atoms": 16, "spacing_from_the_partners_first_layer_A": 1.81}], "pairs_across_the_interface": {"Rh-N": {"shortest_A": 1.97, "within_2.56_A": {"pairs_per_nm2": 19.0, "mean_A": 2.11}}, "Rh-Ta": {"shortest_A": 2.96, "within_3.74_A": {"pairs_per_nm2": 33.0, "mean_A": 3.38}}}, "work_of_parting_one_layer_within_the_wire_J_m2": 4.37, "found_by": "learned potentials' searches over translations and the number of the wire's atoms, with the lowest forms relaxed in r²SCAN. The orientation and termination were chosen, and the interface was kept sharp."}, "in_the_perfect_crystal": [{"defect": "P on a site", "searched": {"PET-MAD": {"starts": 5, "forms": 1}, "r²SCAN": {"forms": 1}}, "forms": [{"form": "A", "P": {"neighbours_A": {"Rh": [2.61, 2.62, 2.63, 2.64, 2.65, 2.67, 2.67, 2.68, 2.68, 2.7, 2.71, 2.71]}, "next_atom_beyond_those_A": 3.76, "Voronoi_volume_A3": 13.4, "from_the_nearest_Rh_site_A": 0.06, "Bader_charge_e": -0.1}, "over_the_lowest_form_eV": {"r²SCAN": 0.0}}], "lowest_form_over_the_lowest_state_of_P_here_eV": {"r²SCAN": 0.0, "PBEsol": 0.0, "RPBE": 0.0}}, {"defect": "P in place of Rh, with one Rh vacancy", "searched": {"PET-MAD": {"starts": 20, "forms": 6, "paths": 21}, "r²SCAN": {"forms": 1, "paths": 2, "further_tops_looked_at": 1}}, "forms": [{"form": "A", "P": {"neighbours_A": {"Rh": [2.26, 2.26, 2.27, 2.27]}, "next_atom_beyond_those_A": 3.0, "Voronoi_volume_A3": 16.0, "from_the_nearest_Rh_site_A": 1.33, "Bader_charge_e": 0.22}, "emptiest_Rh_site_before_it_was_emptied": {"neighbours_A": {"Rh": [2.69, 2.69, 2.69, 2.69, 2.69, 2.69, 2.69, 2.69, 2.69, 2.69, 2.69, 2.69]}, "next_atom_beyond_those_A": 3.8, "Voronoi_volume_A3": 13.7}, "nearest_atom_to_that_site_now_A": 1.35, "P_to_that_A": 1.35, "over_the_lowest_form_eV": {"r²SCAN": 0.0}}], "lowest_form_over_the_lowest_state_of_P_here_eV": {"r²SCAN": 1.33, "PBEsol": 1.72, "RPBE": 1.25}, "main_hops": [{"hop": 1, "between_forms": ["A", "A"], "atoms_that_move_A": [["Rh", 2.58], ["Rh", 2.58], ["P", 1.9]], "P_at_the_top": {"neighbours_A": {"Rh": [2.22, 2.33, 2.33, 2.41, 2.41, 2.62, 2.67, 2.68]}, "next_atom_beyond_those_A": 2.91, "Voronoi_volume_A3": 12.1, "Bader_charge_e": 0.1}, "top_over_its_two_ends_eV": {"r²SCAN": [0.75, 0.75]}, "top_over_the_lowest_form_eV": {"r²SCAN": 0.75}}], "lowest_route_in_any_direction": {"hops_in_a_repeat": 2, "repeat_A": 3.8, "highest_hop": 1, "migration_barrier_eV": {"r²SCAN": 0.75, "PBEsol": 0.79, "RPBE": 0.65}}}, {"defect": "P as an interstitial, or on a site beside an interstitial Rh atom", "searched": {"PET-MAD": {"starts": 41, "forms": 2, "paths": 21}, "r²SCAN": {"forms": 2, "paths": 3}}, "forms": [{"form": "A", "P": {"neighbours_A": {"Rh": [2.15, 2.15, 2.15, 2.15, 2.15, 2.15]}, "next_atom_beyond_those_A": 3.33, "Voronoi_volume_A3": 9.9, "from_the_nearest_Rh_site_A": 1.9, "Bader_charge_e": 0.57}, "over_the_lowest_form_eV": {"r²SCAN": 0.0}}, {"form": "B", "P": {"neighbours_A": {"Rh": [2.06, 2.06, 2.06, 2.06]}, "next_atom_beyond_those_A": 3.16, "Voronoi_volume_A3": 11.9, "from_the_nearest_Rh_site_A": 1.64, "Bader_charge_e": 0.93}, "over_the_lowest_form_eV": {"r²SCAN": 2.03}}], "lowest_form_over_the_lowest_state_of_P_here_eV": {"r²SCAN": 1.03, "PBEsol": 1.43, "RPBE": 0.8}, "main_hops": [{"hop": 1, "between_forms": ["A", "B"], "atoms_that_move_A": [["P", 1.64]], "P_at_the_top": {"neighbours_A": {"Rh": [2.03, 2.03, 2.03, 2.19]}, "next_atom_beyond_those_A": 2.81, "Voronoi_volume_A3": 11.4, "Bader_charge_e": 0.9}, "top_over_its_two_ends_eV": {"r²SCAN": [2.13, 0.11]}, "top_over_the_lowest_form_eV": {"r²SCAN": 2.13}}], "lowest_route_in_any_direction": {"hops_in_a_repeat": 2, "repeat_A": 2.69, "highest_hop": 1, "migration_barrier_eV": {"r²SCAN": 2.13, "PBEsol": 2.21, "RPBE": 1.97}}}], "at_the_interface": [{"defect": "P on a site", "searched": {"PET-MAD": {"starts": 28, "forms": 12}, "r²SCAN": {"forms": 1}}, "forms": [{"form": "A", "P": {"height_A": -1.51, "neighbours_A": {"Rh": [2.27, 2.27, 2.28, 2.32, 2.35]}, "next_atom_beyond_those_A": 2.72, "Voronoi_volume_A3": 12.4, "from_the_nearest_Rh_site_A": 0.71, "Bader_charge_e": 0.2}, "over_the_lowest_form_eV": {"r²SCAN": 0.0}}], "lowest_form_over_the_lowest_state_of_P_here_eV": {"r²SCAN": 0.0, "PBEsol": 0.0, "RPBE": 0.03}}, {"defect": "P in place of Rh, with one Rh vacancy", "searched": {"PET-MAD": {"starts": 292, "forms": 265, "paths": 229}, "r²SCAN": {"forms": 15, "paths": 10, "further_tops_looked_at": 3}}, "forms": [{"form": "A", "P": {"height_A": -1.46, "neighbours_A": {"Rh": [2.28, 2.31, 2.33, 2.34, 2.36, 2.42]}, "next_atom_beyond_those_A": 2.75, "Voronoi_volume_A3": 12.2, "from_the_nearest_Rh_site_A": 0.52, "Bader_charge_e": 0.2}, "emptiest_Rh_site_before_it_was_emptied": {"height_A": -0.95, "neighbours_A": {"N": [2.15]}, "next_atom_beyond_those_A": 2.58, "Voronoi_volume_A3": 13.0}, "nearest_atom_to_that_site_now_A": 2.18, "P_to_that_A": 2.86, "over_the_lowest_form_eV": {"r²SCAN": 0.0}}, {"form": "B", "P": {"height_A": -1.48, "neighbours_A": {"Rh": [2.25, 2.26, 2.31, 2.34, 2.4, 2.43]}, "next_atom_beyond_those_A": 2.85, "Voronoi_volume_A3": 13.0, "from_the_nearest_Rh_site_A": 0.69, "Bader_charge_e": 0.22}, "emptiest_Rh_site_before_it_was_emptied": {"height_A": -0.95, "neighbours_A": {"N": [2.15]}, "next_atom_beyond_those_A": 2.58, "Voronoi_volume_A3": 13.0}, "nearest_atom_to_that_site_now_A": 2.22, "P_to_that_A": 2.74, "over_the_lowest_form_eV": {"r²SCAN": 0.11}}, {"form": "C", "P": {"height_A": -1.44, "neighbours_A": {"Rh": [2.3, 2.31, 2.34, 2.38, 2.38, 2.39]}, "next_atom_beyond_those_A": 2.77, "Voronoi_volume_A3": 12.7, "from_the_nearest_Rh_site_A": 0.58, "Bader_charge_e": 0.18}, "emptiest_Rh_site_before_it_was_emptied": {"height_A": -0.87, "neighbours_A": {"N": [2.12]}, "next_atom_beyond_those_A": 2.63, "Voronoi_volume_A3": 13.0}, "nearest_atom_to_that_site_now_A": 2.15, "P_to_that_A": 2.82, "over_the_lowest_form_eV": {"r²SCAN": 0.3}}, {"form": "D", "P": {"height_A": -1.48, "neighbours_A": {"Rh": [2.29, 2.31, 2.31, 2.33, 2.35, 2.43]}, "next_atom_beyond_those_A": 2.82, "Voronoi_volume_A3": 12.5, "from_the_nearest_Rh_site_A": 0.62, "Bader_charge_e": 0.18}, "emptiest_Rh_site_before_it_was_emptied": {"height_A": -0.87, "neighbours_A": {"N": [2.12]}, "next_atom_beyond_those_A": 2.63, "Voronoi_volume_A3": 13.0}, "nearest_atom_to_that_site_now_A": 2.16, "P_to_that_A": 2.72, "over_the_lowest_form_eV": {"r²SCAN": 0.55}}], "lowest_form_over_the_lowest_state_of_P_here_eV": {"r²SCAN": 0.03, "PBEsol": 0.16, "RPBE": 0.0}, "main_hops": [{"hop": 1, "between_forms": ["C", "D"], "atoms_that_move_A": [["P", 2.72]], "P_at_the_top": {"height_A": -1.48, "neighbours_A": {"Rh": [2.15, 2.18, 2.32, 2.32]}, "next_atom_beyond_those_A": 2.65, "Voronoi_volume_A3": 14.5, "Bader_charge_e": 0.31}, "top_over_its_two_ends_eV": {"r²SCAN": [0.87, 0.62]}, "top_over_the_lowest_form_eV": {"r²SCAN": 1.17}}, {"hop": 2, "between_forms": ["C", "D"], "atoms_that_move_A": [["Rh", 2.56], ["Rh", 0.81]], "Rh_at_the_top": {"height_A": -0.89, "neighbours_A": {"N": [2.03], "P": [2.37], "Rh": [2.52, 2.63]}, "next_atom_beyond_those_A": 2.8, "Voronoi_volume_A3": 15.6, "Bader_charge_e": 0.29}, "top_over_its_two_ends_eV": {"r²SCAN": [0.99, 0.74]}, "top_over_the_lowest_form_eV": {"r²SCAN": 1.29}}], "lowest_route_along_[-101]": {"hops_in_a_repeat": 17, "repeat_A": {"[-101]": 5.38, "[1-21]": 9.31}, "highest_hop": 2, "migration_barrier_eV": {"r²SCAN": 1.29, "PBEsol": 1.53, "RPBE": 1.04}}, "lowest_route_along_[1-21]": {"hops_in_a_repeat": 17, "repeat_A": {"[-101]": 5.38, "[1-21]": 9.31}, "highest_hop": 2, "migration_barrier_eV": {"r²SCAN": 1.29, "PBEsol": 1.53, "RPBE": 1.04}}}, {"defect": "P as an interstitial, or on a site beside an interstitial Rh atom", "not_calculated": "The learned potential put this defect's forms, and any routes that it found, over 1 eV above another's."}], "result": {"in the perfect crystal": {"carried_in_r²SCAN_by": "P in place of Rh, with one Rh vacancy", "activation_energy_eV": {"r²SCAN": 2.07, "PBEsol": 2.51, "RPBE": 1.9}}, "along [-101]": {"carried_in_r²SCAN_by": "P in place of Rh, with one Rh vacancy", "activation_energy_eV": {"r²SCAN": 1.32, "PBEsol": 1.69, "RPBE": 1.04}}, "along [1-21]": {"carried_in_r²SCAN_by": "P in place of Rh, with one Rh vacancy", "activation_energy_eV": {"r²SCAN": 1.32, "PBEsol": 1.69, "RPBE": 1.04}}, "segregation_energy_eV_negative_if_bound": {"r²SCAN": -0.93, "PBEsol": -0.59, "RPBE": -1.13}, "easiest_top_over_the_lowest_state_in_the_perfect_crystal_eV": {"r²SCAN": 0.39, "PBEsol": 1.1, "RPBE": -0.09}, "easiest_direction_less_the_perfect_crystal_eV": {"r²SCAN": -0.75, "PBEsol": -0.82, "RPBE": -0.85}, "agreement": "The methods agree on the sign. In r²SCAN, PBEsol and RPBE the activation energy is lower along the interface. They span 0.10 eV, or 12% of the largest.", "with_the_segregation_energy_counted": {"about": "That difference plus the segregation energy is the change in the activation energy of the flux of P, while it's dilute and in equilibrium with the perfect crystal. A strongly bound one soon fills its sites, and then gains less.", "easiest_direction_less_the_perfect_crystal_eV": {"r²SCAN": -1.69, "PBEsol": -1.42, "RPBE": -1.99}, "agreement": "The methods agree on the sign. In r²SCAN, PBEsol and RPBE that flux has a lower activation energy along the interface. They span 0.57 eV, or 29% of the largest."}, "log10_rates": {"about": "The common logarithm of (kT/h) exp(−E/kT), per second, with that activation energy as E. The prefactor is assumed, and entropies and correlation are left out, so it may be off by a few powers of ten.", "at_100_C": {"easiest direction": {"r²SCAN": -4.9, "PBEsol": -9.9, "RPBE": -1.2, "spread": 8.7}, "perfect crystal": {"r²SCAN": -15.1, "PBEsol": -21.0, "RPBE": -12.8, "spread": 8.2}}, "at_400_C": {"easiest direction": {"r²SCAN": 3.3, "PBEsol": 0.5, "RPBE": 5.4, "spread": 4.9}, "perfect crystal": {"r²SCAN": -2.4, "PBEsol": -5.6, "RPBE": -1.1, "spread": 4.5}}}}, "structures": {"of": "P in place of Rh, with one Rh vacancy, at the interface, relaxed in r²SCAN", "cell_A": [[10.7495, 0.0, 0.0], [-5.3747, 9.3093, 0.0], [-5.3747, 3.1031, 22.7178]], "interface_at_z_A": 11.36, "symbols": "Ta Ta Ta Ta Ta Ta Ta Ta Ta Ta Ta Ta Ta N N N N N N N N N N N N N Rh Rh Rh Rh Rh Rh Rh Rh Rh Rh Rh Rh Rh Rh Rh Rh N N N N N N N N N N N N N Ta Ta Ta Ta Ta Ta Ta Ta Ta Ta Ta Ta Ta N N N N N N N N N N N N N Ta Ta Ta Ta Ta Ta Ta Ta Ta Ta Ta Ta Ta N N N N N N N N N N N N N Rh Rh Rh Rh Rh Rh Rh Rh Rh Rh Rh Rh Rh Rh Rh Rh Rh Rh Rh Rh Rh Rh Rh Rh Rh Rh Rh Rh Rh Rh Rh Rh Rh Rh Rh Rh Rh Rh Rh Rh Rh Rh Rh Rh Rh Rh Rh Rh Rh Rh Rh Rh Rh Rh Rh Rh Rh Rh Rh Rh Rh Rh Rh Rh Rh Rh Rh Rh Rh Rh Rh Rh Rh Rh Rh Rh Rh Rh P", "lowest_form_A": [[-6.62, 8.13, 19.21], [-4.56, 5.95, 19.21], [-3.71, 8.82, 19.21], [-2.48, 3.8, 19.22], [-1.65, 6.66, 19.21], [-0.82, 9.54, 19.24], [-5.77, 10.99, 19.21], [0.41, 4.53, 19.25], [1.22, 7.4, 19.22], [-8.69, 10.27, 19.24], [-2.89, 11.7, 19.22], [3.28, 5.26, 19.21], [5.36, 3.09, 19.24], [-4.96, 7.64, 20.31], [-2.95, 5.47, 20.34], [-2.09, 8.3, 20.35], [-0.82, 3.29, 20.44], [-0.05, 6.22, 20.44], [0.83, 9.04, 20.45], [-4.1, 10.46, 20.34], [2.1, 4.08, 20.44], [2.9, 6.97, 20.34], [-6.98, 9.79, 20.35], [-1.27, 11.22, 20.45], [-5.83, 4.81, 20.35], [-9.08, 11.95, 20.45], [-10.26, 12.28, 22.18], [-6.22, 5.25, 22.24], [-7.64, 7.53, 22.23], [-9.04, 9.9, 22.18], [-7.67, 12.32, 22.11], [-3.53, 5.37, 22.23], [-4.96, 7.64, 22.28], [-6.4, 9.91, 22.24], [-5.09, 12.29, 22.23], [-0.87, 5.41, 22.23], [-2.27, 7.74, 22.24], [-3.72, 10.01, 22.23], [-2.29, 12.26, 22.11], [1.81, 5.2, 22.23], [0.44, 7.64, 22.11], [-0.96, 10.03, 22.18], [-4.99, 7.63, 12.34], [-2.93, 5.5, 12.31], [-2.1, 8.32, 12.31], [-0.88, 3.36, 12.21], [-0.05, 6.22, 12.25], [0.82, 9.04, 12.2], [-4.15, 10.48, 12.28], [2.1, 4.01, 12.31], [2.91, 6.91, 12.34], [-7.01, 9.76, 12.29], [4.12, 1.9, 12.24], [4.91, 4.81, 12.32], [6.99, 2.62, 12.24], [-6.64, 8.12, 13.46], [-4.57, 5.94, 13.45], [-3.73, 8.82, 13.43], [-2.5, 3.8, 13.43], [-1.66, 6.66, 13.45], [-0.83, 9.54, 13.42], [-5.81, 11.0, 13.4], [0.4, 4.53, 13.4], [1.22, 7.39, 13.44], [2.05, 10.26, 13.43], [2.46, 2.37, 13.43], [3.26, 5.24, 13.47], [5.36, 3.09, 13.43], [-4.97, 7.63, 14.94], [-2.91, 5.47, 14.93], [-2.08, 8.36, 14.93], [-0.84, 3.34, 14.9], [-0.02, 6.2, 14.92], [0.81, 9.07, 14.91], [-4.14, 10.5, 14.92], [2.04, 4.05, 14.94], [2.86, 6.92, 14.94], [-7.05, 9.79, 14.92], [-1.25, 11.21, 14.92], [4.95, 4.76, 14.94], [-3.74, 2.61, 14.92], [-6.63, 8.12, 16.33], [-4.56, 5.96, 16.33], [-3.73, 8.83, 16.32], [-2.49, 3.81, 16.33], [-1.66, 6.67, 16.33], [-0.84, 9.54, 16.33], [-5.8, 10.98, 16.32], [0.4, 4.53, 16.33], [1.22, 7.4, 16.33], [2.05, 10.26, 16.33], [2.47, 2.38, 16.33], [3.29, 5.25, 16.34], [5.36, 3.09, 16.33], [-4.97, 7.63, 17.72], [-2.9, 5.46, 17.72], [-2.07, 8.35, 17.73], [-0.83, 3.34, 17.74], [-0.01, 6.19, 17.74], [0.81, 9.07, 17.75], [-4.13, 10.5, 17.72], [2.05, 4.06, 17.74], [2.87, 6.93, 17.73], [-7.04, 9.79, 17.73], [-1.24, 11.22, 17.75], [4.95, 4.76, 17.73], [-3.73, 2.61, 17.75], [-3.6, 8.41, 1.66], [0.45, 1.43, 1.68], [-0.91, 3.75, 1.7], [-2.29, 6.06, 1.69], [-0.95, 8.4, 1.68], [3.13, 1.44, 1.66], [1.77, 3.78, 1.7], [0.4, 6.08, 1.7], [1.74, 8.42, 1.67], [5.8, 1.43, 1.69], [4.46, 3.78, 1.68], [3.1, 6.12, 1.69], [4.45, 8.43, 1.66], [8.5, 1.42, 1.68], [7.14, 3.74, 1.68], [5.79, 6.08, 1.66], [-2.26, 7.65, 3.86], [1.77, 0.65, 3.86], [0.42, 2.98, 3.88], [-0.92, 5.32, 3.87], [0.43, 7.65, 3.86], [4.46, 0.66, 3.86], [3.12, 2.98, 3.86], [1.78, 5.32, 3.87], [3.12, 7.65, 3.86], [7.14, 0.66, 3.87], [5.81, 2.98, 3.87], [4.47, 5.3, 3.86], [-4.94, 7.64, 3.87], [-0.93, 0.65, 3.86], [-2.27, 2.98, 3.87], [-3.6, 5.31, 3.88], [-0.92, 6.88, 6.03], [-2.25, 9.2, 6.07], [1.78, 2.19, 6.03], [0.43, 4.54, 6.05], [1.78, 6.88, 6.04], [0.43, 9.2, 6.09], [4.46, 2.21, 6.09], [3.12, 4.53, 6.02], [4.49, 6.88, 6.01], [3.11, 9.2, 6.08], [7.15, 2.21, 6.1], [5.81, 4.53, 6.07], [-3.59, 6.86, 6.06], [-4.95, 9.19, 6.06], [-0.91, 2.21, 6.06], [-2.24, 4.53, 6.07], [0.43, 6.12, 8.21], [-0.9, 8.46, 8.28], [3.08, 1.46, 8.28], [1.76, 3.73, 8.18], [3.19, 6.05, 8.16], [1.79, 8.43, 8.27], [5.81, 1.44, 8.28], [4.49, 3.72, 8.29], [5.85, 6.08, 8.23], [4.45, 8.4, 8.26], [8.49, 1.46, 8.3], [7.2, 3.79, 8.29], [-2.2, 6.14, 8.27], [-3.6, 8.43, 8.25], [0.4, 1.45, 8.27], [-0.89, 3.77, 8.28], [0.44, 7.67, 10.53], [-1.0, 10.19, 10.52], [2.77, 3.28, 10.58], [4.62, 5.2, 10.41], [3.04, 7.36, 10.42], [1.75, 9.9, 10.48], [6.01, 2.98, 10.51], [-3.47, 5.38, 10.41], [-4.96, 7.62, 10.38], [-6.38, 9.91, 10.44], [-2.03, 3.12, 10.54], [-0.32, 5.15, 10.53], [-2.24, 7.76, 10.43], [-3.7, 10.01, 10.41], [1.86, 5.31, 9.9]], "top_of_the_easiest_route_A": [[-6.62, 8.13, 19.21], [-4.56, 5.95, 19.21], [-3.71, 8.82, 19.21], [-2.48, 3.8, 19.22], [-1.65, 6.66, 19.21], [-0.82, 9.54, 19.24], [-5.77, 10.99, 19.21], [0.41, 4.53, 19.25], [1.22, 7.4, 19.22], [-8.69, 10.27, 19.24], [-2.89, 11.7, 19.22], [3.28, 5.26, 19.21], [5.36, 3.09, 19.24], [-4.96, 7.64, 20.31], [-2.95, 5.47, 20.34], [-2.09, 8.3, 20.35], [-0.82, 3.29, 20.44], [-0.05, 6.22, 20.44], [0.83, 9.04, 20.45], [-4.1, 10.46, 20.34], [2.1, 4.08, 20.44], [2.9, 6.97, 20.34], [-6.98, 9.79, 20.35], [-1.27, 11.22, 20.45], [-5.83, 4.81, 20.35], [-9.08, 11.95, 20.45], [-10.26, 12.28, 22.18], [-6.22, 5.25, 22.24], [-7.64, 7.53, 22.23], [-9.04, 9.9, 22.18], [-7.67, 12.32, 22.11], [-3.53, 5.37, 22.23], [-4.96, 7.64, 22.28], [-6.4, 9.91, 22.24], [-5.09, 12.29, 22.23], [-0.87, 5.41, 22.23], [-2.27, 7.74, 22.24], [-3.72, 10.01, 22.23], [-2.29, 12.26, 22.11], [1.81, 5.2, 22.23], [0.44, 7.64, 22.11], [-0.96, 10.03, 22.18], [-4.98, 7.63, 12.33], [-2.93, 5.49, 12.31], [-2.07, 8.36, 12.34], [-0.87, 3.3, 12.24], [-0.06, 6.2, 12.29], [0.77, 9.05, 12.31], [-4.13, 10.48, 12.32], [2.06, 4.1, 12.29], [2.86, 6.93, 12.3], [-7.07, 9.78, 12.28], [4.1, 1.86, 12.36], [4.93, 4.79, 12.3], [7.04, 2.61, 12.25], [-6.64, 8.13, 13.43], [-4.58, 5.95, 13.44], [-3.73, 8.82, 13.45], [-2.5, 3.8, 13.45], [-1.68, 6.66, 13.45], [-0.84, 9.55, 13.51], [-5.8, 10.97, 13.43], [0.38, 4.52, 13.42], [1.2, 7.39, 13.44], [2.04, 10.26, 13.44], [2.46, 2.41, 13.45], [3.28, 5.26, 13.45], [5.36, 3.1, 13.43], [-4.98, 7.63, 14.94], [-2.91, 5.47, 14.94], [-2.08, 8.35, 14.95], [-0.84, 3.33, 14.92], [-0.02, 6.19, 14.93], [0.81, 9.07, 14.95], [-4.14, 10.51, 14.94], [2.04, 4.07, 14.94], [2.87, 6.93, 14.93], [-7.04, 9.78, 14.92], [-1.25, 11.23, 14.96], [4.94, 4.77, 14.93], [-3.74, 2.62, 14.93], [-6.63, 8.12, 16.32], [-4.56, 5.96, 16.33], [-3.73, 8.83, 16.33], [-2.49, 3.81, 16.34], [-1.67, 6.67, 16.34], [-0.84, 9.54, 16.36], [-5.8, 10.98, 16.33], [0.4, 4.53, 16.34], [1.22, 7.4, 16.34], [2.05, 10.26, 16.34], [2.47, 2.39, 16.34], [3.29, 5.25, 16.33], [5.36, 3.1, 16.34], [-4.97, 7.63, 17.72], [-2.91, 5.47, 17.73], [-2.07, 8.35, 17.74], [-0.83, 3.34, 17.74], [-0.01, 6.19, 17.75], [0.81, 9.07, 17.76], [-4.13, 10.51, 17.73], [2.05, 4.07, 17.75], [2.87, 6.93, 17.72], [-7.04, 9.79, 17.73], [-1.24, 11.22, 17.76], [4.95, 4.77, 17.73], [-3.73, 2.62, 17.76], [-3.59, 8.4, 1.65], [0.45, 1.43, 1.68], [-0.91, 3.74, 1.7], [-2.28, 6.05, 1.68], [-0.95, 8.4, 1.67], [3.13, 1.45, 1.66], [1.77, 3.78, 1.69], [0.4, 6.08, 1.69], [1.75, 8.42, 1.66], [5.8, 1.43, 1.67], [4.45, 3.79, 1.67], [3.1, 6.11, 1.69], [4.45, 8.43, 1.65], [8.51, 1.41, 1.67], [7.14, 3.73, 1.66], [5.78, 6.07, 1.65], [-2.26, 7.64, 3.84], [1.77, 0.65, 3.84], [0.42, 2.98, 3.87], [-0.92, 5.3, 3.88], [0.44, 7.63, 3.84], [4.46, 0.65, 3.82], [3.12, 2.98, 3.85], [1.79, 5.31, 3.89], [3.13, 7.64, 3.86], [7.15, 0.66, 3.84], [5.8, 2.99, 3.84], [4.47, 5.31, 3.85], [-4.94, 7.64, 3.85], [-0.92, 0.65, 3.85], [-2.27, 2.99, 3.85], [-3.61, 5.31, 3.86], [-0.9, 6.83, 6.01], [-2.25, 9.18, 6.01], [1.76, 2.21, 6.0], [0.44, 4.53, 6.06], [1.8, 6.87, 6.06], [0.45, 9.17, 5.98], [4.46, 2.2, 6.0], [3.13, 4.52, 6.06], [4.47, 6.87, 6.04], [3.12, 9.21, 6.06], [7.17, 2.23, 6.02], [5.81, 4.53, 6.05], [-3.59, 6.86, 6.04], [-4.94, 9.2, 6.05], [-0.92, 2.22, 6.06], [-2.26, 4.54, 6.09], [0.53, 6.09, 8.25], [-0.84, 8.37, 8.14], [3.08, 1.41, 8.18], [1.79, 3.7, 8.24], [3.17, 6.03, 8.25], [1.84, 8.41, 8.24], [5.81, 1.41, 8.06], [4.48, 3.71, 8.23], [5.85, 6.07, 8.23], [4.45, 8.42, 8.24], [8.44, 1.47, 8.28], [7.14, 3.74, 8.35], [-2.2, 6.13, 8.25], [-3.61, 8.42, 8.22], [0.37, 1.44, 8.22], [-0.93, 3.82, 8.27], [2.07, 4.97, 10.48], [0.58, 8.2, 10.53], [3.57, 2.56, 10.59], [4.68, 5.15, 10.38], [3.13, 7.47, 10.42], [0.93, 11.3, 10.46], [-3.45, 5.48, 10.42], [-4.93, 7.66, 10.37], [-6.45, 9.97, 10.42], [-2.14, 3.26, 10.59], [-0.63, 5.65, 10.48], [-2.15, 7.95, 10.41], [-3.77, 10.04, 10.43], [0.37, 3.02, 10.34], [-0.88, 9.91, 9.86]]}, "run_times": ["search for forms and paths on the learned potential PET-MAD, 20 runs (107 to 187 atoms): 2 to 856 s each on 8 vCPUs (AMD EPYC, Intel Xeon).", "search for forms and paths on the learned potential PET-MAD, 2 runs (186 to 188 atoms): 3,326 to 4,675 s each on 16 vCPUs (AMD EPYC).", "force constants on the learned potential PET-MAD, from which DFT's optimiser starts, 9 runs (186 to 187 atoms): 55 to 536 s each on 8 vCPUs (AMD EPYC, Intel Xeon).", "r²SCAN relaxations of forms, paths and saddles in the DFT code, 10 runs (186 to 187 atoms): 25 to 214 s each on one H100.", "r²SCAN single point, with a search for lower electronic states, in the DFT code, 14 runs (107 to 187 atoms): 36 to 160 s each on one H100.", "PBEsol stresses of the perfect crystal, for its lattice, in the DFT code (1 atoms): 6 s on 16 vCPUs (AMD EPYC).", "PBEsol single point, with a search for lower electronic states, in the DFT code, 8 runs (107 to 187 atoms): 21 to 61 s each on one H100.", "RPBE stresses of the perfect crystal, for its lattice, in the DFT code (1 atoms): 5 s on 16 vCPUs (AMD EPYC).", "RPBE single point, with a search for lower electronic states, in the DFT code, 8 runs (107 to 187 atoms): 23 to 60 s each on one H100.", "r²SCAN single point, with a search for lower electronic states, in the DFT code (187 atoms): 194 s on one H200.", "PBEsol single point, with a search for lower electronic states, in the DFT code, 2 runs (108 to 187 atoms): 21 to 102 s each on one H200.", "RPBE single point, with a search for lower electronic states, in the DFT code, 2 runs (108 to 187 atoms): 22 to 104 s each on one H200.", "r²SCAN relaxations of forms, paths and saddles in the DFT code, 11 runs (107 to 109 atoms): 195 to 2,168 s each on 8 vCPUs (AMD EPYC, Intel Xeon)."]}